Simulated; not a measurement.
{"series": "Thermal ALD from Ni(CH2CHCH2)2 and AlCl3 and then H2", "what_changes": "the film or its face", "about": "These values are gathered from the members' own records, and the series may have further members that aren't given here. A pair of members is compared in the methods that have both. The methods disagree on it if two put it in opposite orders, each by more than any stated margin, and it's otherwise too close to tell if one is within that margin. Signs are counted likewise. A percentage is null where the mean size is within the margin. Agreement between methods doesn't show that they're right.", "quantities": [{"quantity": "the lowest temperature at which the precursor by itself goes on depositing its metal, or a carbide, nitride, oxide or phosphide of it, in K", "methods_and_checks": ["Our own mean-field simulations of thermal ALD on one face of the film, every 25 °C from 50 to 650 °C, with rate constants from plane-wave DFT: rev-vdW-DF2's structures and vibrations, and each functional's single points. Doses are 10 Pa of the precursor for 2 s and 100 Pa of each co-reactant for 10 s. optB88-vdW is close kin to rev-vdW-DF2, and RPBE has no dispersion, which can give a molecule a false barrier to landing. The model has only the film's own surface and buries free carbon only where a quantity says so, so it can miss the decomposition that ends a real window. It assumes that by-products never return, so that an uphill cycle can run, that a dose of Si or B limits itself, and that just one layer of a compound film can react in a cycle, and mixes freely. It also assumes that H and a co-reactant's own species don't crowd the precursor's, though in DFT's layers they do. Many windows rest on that, so a note gives rev-vdW-DF2's value with shared crowding where it differs. Each cycle has its own list of steps, whose choice can change a carbon-bearing precursor's growth hundreds of times, and decide whether there is any. A full layer can jam, since a step's products need their whole size in it, which can give a false lack of growth. Growth can be very sensitive to those sizes: making one residue 7% smaller cut one cycle's a hundredfold, and giving fragments that differ only in H their own sizes, in place of one, moved some onsets by over 200 K, in several functionals alike. Growth counts as the film's where it's near its composition, the precursor doesn't go on depositing with its residues, and no one foreign solid stays favoured, with over one atom a nm² of its foreign elements on the face, through all the doses (in unlimited growth, the precursor's) of the last cycle, or of most of the last ones where they swing. One usually is after some dose, so a real film may be impure. Growth doesn't count as self-limited where a longer dose of the precursor, or of a co-reactant with Al or Zn, was found to raise the deposit steeply, to several layers. All four functionals put every checked deposition from a halide, a carbonyl or RuO4 too far uphill, by about half of its enthalpy's mean size, so a lack of growth, or etching, may be false even where they agree. This model missed our pass mark against published processes (70% of each outcome right, and temperatures within 50 K, better than guessing their median and 75% in order). So did an earlier version, whose cases guided its changes. It ran at its own doses, on flat faces, and is fitted to no case, but wasn't built blind to any. Growth counted, self-limited or not, at any temperature that the paper tried, unless one foreign solid stayed favoured. The figures are rev-vdW-DF2's. Its new cases are too few for a pass. Of 6 processes that grew the metal, it grew it in 3, but all of those are just old cases with one more dose. In 6 that grew an oxide or a nitride, it grew no metal, but nothing else either. For 7 precursors, its temperatures of decomposition were a mean 219 K from the published ones (42% of the absolute temperature; +162 K with its sign), or 120 K (23%; +40 K) if their carbon can become graphite, against 85 K for guessing their median. Many of the published ones are only upper bounds, and one is disputed. On the old cases, which are no test of the changes, it grew the metal in 19 of the 24 that did (RPBE in 4, and rev-vdW-DF2 in 2 if every adsorbate crowds every other), and wrongly in 3 of the 11 that didn't. It was off by 78 K (16%; +58 K) in 18 lowest reported temperatures of growth, against 47 K for guessing, and by 267 K (50%; +255 K) in 8 of decomposition, or 126 K (24%; +37 K) with graphite, against 86 K. Temperatures outside 50 to 650 °C count as those ends, and without graphite 9 of the 15 precursors didn't decompose below 650 °C. Most of the processes that grew the metal burn the ligands of Ru, Rh or Ir, and none confirms the model's growth from a chloride, or of a silicide or an aluminide. The model also missed our pass mark on published processes for Co, Cu, Ni, Pt, W and four nitrides, with no silicide or aluminide among them. They were listed beforehand, but the model was then changed after runs on closely related cycles, and a few weren't calculated. In rev-vdW-DF2 it grew the metal in 13 of 15 that did (7 if every adsorbate crowds every other, and 4 in RPBE), though two of those were only a Cu precursor's own decomposition. The count stayed at 13 until more of nitrogen's steps were added, which made it 14, but that came after these results had been seen, so the gain is no test. It grew the metal in just 2 of 12 more that had been set aside as poorer tests. It grew a conducting nitride in 2 of 10 that did, and only from 450 °C. Of 28 that gave an oxide, another nitride or nothing, it wrongly grew the conductor in 11 (4 with that crowding), and nothing in 14. With O₂ or O₃ as the only co-reactant, all 12 processes of Co, Cu, Ni and W really gave oxides, but it gave the metal in 7. It was off by a mean 122 K (23% of the absolute temperature; +89 K with its sign) in 11 lowest reported temperatures of growth, most of all on the nitrides, against 79 K for guessing their median. In 11 temperatures of decomposition, many only bounds and none on Cu or Ni, it was off by 264 K (51%; +264 K), or 135 K (26%; +84 K) with graphite, against 66 K. Those figures count as 650 °C the 2 that didn't grow below that, and the 7 that didn't decompose (1 with graphite)."], "members": [{"member": "NiAl(100)", "note": "With shared crowding, 823 K. Any metal from the precursor by itself grows at this compound face's rates, though it would soon cover the face, so such growth may be false. The precursor's carbon has no sink in the model's main runs, so any that stays shuts the face, and limits the growth by assumption. A lack of deposition by the precursor alone, or a window's upper end, is therefore no sign that it's stable. In the other limit, if its carbon can also become graphite with no barrier, which may be too easy, the precursor alone first goes on depositing at 575 °C in rev-vdW-DF2. Only bare C atoms and chains become graphite, so any other fragments can jam the face, and delay that by over 100 K.", "rev-vdW-DF2": 848.0, "r²SCAN+rVV10": 923.0, "optB88-vdW": 848.0, "RPBE": 873.0}, {"member": "NiAl(110)", "note": "No temperature can be given in r²SCAN+rVV10 and RPBE. With shared crowding, 498 K. Any metal from the precursor by itself grows at this compound face's rates, though it would soon cover the face, so such growth may be false. The precursor's carbon has no sink in the model's main runs, so any that stays shuts the face, and limits the growth by assumption. A lack of deposition by the precursor alone, or a window's upper end, is therefore no sign that it's stable. In the other limit, if its carbon can also become graphite with no barrier, which may be too easy, the precursor alone first goes on depositing at 150 °C in rev-vdW-DF2. Only bare C atoms and chains become graphite, so any other fragments can jam the face, and delay that by over 100 K.", "rev-vdW-DF2": 548.0, "optB88-vdW": 548.0}, {"member": "Ni₂Al₃(10-11)", "note": "With shared crowding, 648 K. Any metal from the precursor by itself grows at this compound face's rates, though it would soon cover the face, so such growth may be false. As the precursor lands, a ligand already lets go of much of its hold on the metal, so its binding includes that, and its first barriers aren't those of the whole molecule. Whether a search finds such a form is partly chance, and can make similar precursors' binding differ by over 2 eV. The precursor's carbon has no sink in the model's main runs, so any that stays shuts the face, and limits the growth by assumption. A lack of deposition by the precursor alone, or a window's upper end, is therefore no sign that it's stable. In the other limit, if its carbon can also become graphite with no barrier, which may be too easy, the precursor alone first goes on depositing at 375 °C in rev-vdW-DF2. Only bare C atoms and chains become graphite, so any other fragments can jam the face, and delay that by over 100 K. Near or below the simulated amounts of C*, DFT's layers rebuild the face or react, so their saturation is unsure, and a real face may go on reacting.", "rev-vdW-DF2": 773.0, "r²SCAN+rVV10": 823.0, "optB88-vdW": 798.0, "RPBE": 748.0}], "agreement": {"margin": 25.0, "all methods but RPBE": {"on_each_member's_sign": {"agree": 3, "disagree": 0}, "on_each_pair's_order": {"agree": 3, "disagree": 0}}, "all methods": {"on_each_member's_sign": {"agree": 3, "disagree": 0}, "on_each_pair's_order": {"agree": 3, "disagree": 0}}, "optB88-vdW against rev-vdW-DF2": {"on_each_member's_sign": {"agree": 3, "disagree": 0}, "on_each_pair's_order": {"agree": 3, "disagree": 0}, "mean_difference": 8.33, "mean_absolute_difference_as_percent_of_the_mean_size": 1.2, "mean_absolute_difference_in_changes_between_members_as_percent_of_their_mean_size": 8.3}, "r²SCAN+rVV10 against rev-vdW-DF2": {"on_each_member's_sign": {"agree": 2, "disagree": 0}, "on_each_pair's_order": {"agree": 1, "disagree": 0}, "mean_difference": 62.5, "mean_absolute_difference_as_percent_of_the_mean_size": 7.7, "mean_absolute_difference_in_changes_between_members_as_percent_of_their_mean_size": 33.3}, "RPBE against rev-vdW-DF2": {"on_each_member's_sign": {"agree": 2, "disagree": 0}, "on_each_pair's_order": {"agree": 1, "disagree": 0}, "mean_difference": 0.0, "mean_absolute_difference_as_percent_of_the_mean_size": 3.1, "mean_absolute_difference_in_changes_between_members_as_percent_of_their_mean_size": 66.7}}}, {"quantity": "the lowest temperature at which one dose of the precursor by itself leaves a C atom a nm² in broken ligands, in K", "methods_and_checks": ["Our own mean-field simulations of thermal ALD on one face of the film, every 25 °C from 50 to 650 °C, with rate constants from plane-wave DFT: rev-vdW-DF2's structures and vibrations, and each functional's single points. Doses are 10 Pa of the precursor for 2 s and 100 Pa of each co-reactant for 10 s. optB88-vdW is close kin to rev-vdW-DF2, and RPBE has no dispersion, which can give a molecule a false barrier to landing. The model has only the film's own surface and buries free carbon only where a quantity says so, so it can miss the decomposition that ends a real window. It assumes that by-products never return, so that an uphill cycle can run, that a dose of Si or B limits itself, and that just one layer of a compound film can react in a cycle, and mixes freely. It also assumes that H and a co-reactant's own species don't crowd the precursor's, though in DFT's layers they do. Many windows rest on that, so a note gives rev-vdW-DF2's value with shared crowding where it differs. Each cycle has its own list of steps, whose choice can change a carbon-bearing precursor's growth hundreds of times, and decide whether there is any. A full layer can jam, since a step's products need their whole size in it, which can give a false lack of growth. Growth can be very sensitive to those sizes: making one residue 7% smaller cut one cycle's a hundredfold, and giving fragments that differ only in H their own sizes, in place of one, moved some onsets by over 200 K, in several functionals alike. Growth counts as the film's where it's near its composition, the precursor doesn't go on depositing with its residues, and no one foreign solid stays favoured, with over one atom a nm² of its foreign elements on the face, through all the doses (in unlimited growth, the precursor's) of the last cycle, or of most of the last ones where they swing. One usually is after some dose, so a real film may be impure. Growth doesn't count as self-limited where a longer dose of the precursor, or of a co-reactant with Al or Zn, was found to raise the deposit steeply, to several layers. All four functionals put every checked deposition from a halide, a carbonyl or RuO4 too far uphill, by about half of its enthalpy's mean size, so a lack of growth, or etching, may be false even where they agree. This model missed our pass mark against published processes (70% of each outcome right, and temperatures within 50 K, better than guessing their median and 75% in order). So did an earlier version, whose cases guided its changes. It ran at its own doses, on flat faces, and is fitted to no case, but wasn't built blind to any. Growth counted, self-limited or not, at any temperature that the paper tried, unless one foreign solid stayed favoured. The figures are rev-vdW-DF2's. Its new cases are too few for a pass. Of 6 processes that grew the metal, it grew it in 3, but all of those are just old cases with one more dose. In 6 that grew an oxide or a nitride, it grew no metal, but nothing else either. For 7 precursors, its temperatures of decomposition were a mean 219 K from the published ones (42% of the absolute temperature; +162 K with its sign), or 120 K (23%; +40 K) if their carbon can become graphite, against 85 K for guessing their median. Many of the published ones are only upper bounds, and one is disputed. On the old cases, which are no test of the changes, it grew the metal in 19 of the 24 that did (RPBE in 4, and rev-vdW-DF2 in 2 if every adsorbate crowds every other), and wrongly in 3 of the 11 that didn't. It was off by 78 K (16%; +58 K) in 18 lowest reported temperatures of growth, against 47 K for guessing, and by 267 K (50%; +255 K) in 8 of decomposition, or 126 K (24%; +37 K) with graphite, against 86 K. Temperatures outside 50 to 650 °C count as those ends, and without graphite 9 of the 15 precursors didn't decompose below 650 °C. Most of the processes that grew the metal burn the ligands of Ru, Rh or Ir, and none confirms the model's growth from a chloride, or of a silicide or an aluminide. The model also missed our pass mark on published processes for Co, Cu, Ni, Pt, W and four nitrides, with no silicide or aluminide among them. They were listed beforehand, but the model was then changed after runs on closely related cycles, and a few weren't calculated. In rev-vdW-DF2 it grew the metal in 13 of 15 that did (7 if every adsorbate crowds every other, and 4 in RPBE), though two of those were only a Cu precursor's own decomposition. The count stayed at 13 until more of nitrogen's steps were added, which made it 14, but that came after these results had been seen, so the gain is no test. It grew the metal in just 2 of 12 more that had been set aside as poorer tests. It grew a conducting nitride in 2 of 10 that did, and only from 450 °C. Of 28 that gave an oxide, another nitride or nothing, it wrongly grew the conductor in 11 (4 with that crowding), and nothing in 14. With O₂ or O₃ as the only co-reactant, all 12 processes of Co, Cu, Ni and W really gave oxides, but it gave the metal in 7. It was off by a mean 122 K (23% of the absolute temperature; +89 K with its sign) in 11 lowest reported temperatures of growth, most of all on the nitrides, against 79 K for guessing their median. In 11 temperatures of decomposition, many only bounds and none on Cu or Ni, it was off by 264 K (51%; +264 K), or 135 K (26%; +84 K) with graphite, against 66 K. Those figures count as 650 °C the 2 that didn't grow below that, and the 7 that didn't decompose (1 with graphite)."], "members": [{"member": "NiAl(100)", "note": "Perhaps lower in rev-vdW-DF2, r²SCAN+rVV10, optB88-vdW and RPBE. With shared crowding, 373 K. Any metal from the precursor by itself grows at this compound face's rates, though it would soon cover the face, so such growth may be false. The precursor's carbon has no sink in the model's main runs, so any that stays shuts the face, and limits the growth by assumption. A lack of deposition by the precursor alone, or a window's upper end, is therefore no sign that it's stable. In the other limit, if its carbon can also become graphite with no barrier, which may be too easy, the precursor alone first goes on depositing at 575 °C in rev-vdW-DF2. Only bare C atoms and chains become graphite, so any other fragments can jam the face, and delay that by over 100 K.", "rev-vdW-DF2": 323.0, "r²SCAN+rVV10": 323.0, "optB88-vdW": 323.0, "RPBE": 323.0}, {"member": "NiAl(110)", "note": "None up to 923 K in RPBE. Perhaps lower in rev-vdW-DF2, r²SCAN+rVV10 and optB88-vdW. Any metal from the precursor by itself grows at this compound face's rates, though it would soon cover the face, so such growth may be false. The precursor's carbon has no sink in the model's main runs, so any that stays shuts the face, and limits the growth by assumption. A lack of deposition by the precursor alone, or a window's upper end, is therefore no sign that it's stable. In the other limit, if its carbon can also become graphite with no barrier, which may be too easy, the precursor alone first goes on depositing at 150 °C in rev-vdW-DF2. Only bare C atoms and chains become graphite, so any other fragments can jam the face, and delay that by over 100 K.", "rev-vdW-DF2": 323.0, "r²SCAN+rVV10": 323.0, "optB88-vdW": 323.0}, {"member": "Ni₂Al₃(10-11)", "note": "Perhaps lower in rev-vdW-DF2, r²SCAN+rVV10 and optB88-vdW. Any metal from the precursor by itself grows at this compound face's rates, though it would soon cover the face, so such growth may be false. As the precursor lands, a ligand already lets go of much of its hold on the metal, so its binding includes that, and its first barriers aren't those of the whole molecule. Whether a search finds such a form is partly chance, and can make similar precursors' binding differ by over 2 eV. The precursor's carbon has no sink in the model's main runs, so any that stays shuts the face, and limits the growth by assumption. A lack of deposition by the precursor alone, or a window's upper end, is therefore no sign that it's stable. In the other limit, if its carbon can also become graphite with no barrier, which may be too easy, the precursor alone first goes on depositing at 375 °C in rev-vdW-DF2. Only bare C atoms and chains become graphite, so any other fragments can jam the face, and delay that by over 100 K. Near or below the simulated amounts of C*, DFT's layers rebuild the face or react, so their saturation is unsure, and a real face may go on reacting.", "rev-vdW-DF2": 323.0, "r²SCAN+rVV10": 323.0, "optB88-vdW": 323.0, "RPBE": 373.0}], "agreement": {"margin": 25.0, "all methods but RPBE": {"on_each_member's_sign": {"agree": 3, "disagree": 0}, "on_each_pair's_order": {"agree": 0, "disagree": 0, "too_close_to_tell": 3}}, "all methods": {"on_each_member's_sign": {"agree": 3, "disagree": 0}, "on_each_pair's_order": {"agree": 0, "disagree": 0, "too_close_to_tell": 3}}, "r²SCAN+rVV10 against rev-vdW-DF2": {"on_each_member's_sign": {"agree": 3, "disagree": 0}, "on_each_pair's_order": {"agree": 0, "disagree": 0, "too_close_to_tell": 3}, "mean_difference": 0.0, "mean_absolute_difference_as_percent_of_the_mean_size": 0.0, "mean_absolute_difference_in_changes_between_members_as_percent_of_their_mean_size": null}, "optB88-vdW against rev-vdW-DF2": {"on_each_member's_sign": {"agree": 3, "disagree": 0}, "on_each_pair's_order": {"agree": 0, "disagree": 0, "too_close_to_tell": 3}, "mean_difference": 0.0, "mean_absolute_difference_as_percent_of_the_mean_size": 0.0, "mean_absolute_difference_in_changes_between_members_as_percent_of_their_mean_size": null}, "RPBE against rev-vdW-DF2": {"on_each_member's_sign": {"agree": 2, "disagree": 0}, "on_each_pair's_order": {"agree": 0, "disagree": 0, "too_close_to_tell": 1}, "mean_difference": 25.0, "mean_absolute_difference_as_percent_of_the_mean_size": 7.7, "mean_absolute_difference_in_changes_between_members_as_percent_of_their_mean_size": null}}}, {"quantity": "the lowest temperature at which the precursor by itself goes on depositing if its carbon can also become graphite with no barrier, in K", "methods_and_checks": ["Our own mean-field simulations of thermal ALD on one face of the film, every 25 °C from 50 to 650 °C, with rate constants from plane-wave DFT: rev-vdW-DF2's structures and vibrations, and each functional's single points. Doses are 10 Pa of the precursor for 2 s and 100 Pa of each co-reactant for 10 s. optB88-vdW is close kin to rev-vdW-DF2, and RPBE has no dispersion, which can give a molecule a false barrier to landing. The model has only the film's own surface and buries free carbon only where a quantity says so, so it can miss the decomposition that ends a real window. It assumes that by-products never return, so that an uphill cycle can run, that a dose of Si or B limits itself, and that just one layer of a compound film can react in a cycle, and mixes freely. It also assumes that H and a co-reactant's own species don't crowd the precursor's, though in DFT's layers they do. Many windows rest on that, so a note gives rev-vdW-DF2's value with shared crowding where it differs. Each cycle has its own list of steps, whose choice can change a carbon-bearing precursor's growth hundreds of times, and decide whether there is any. A full layer can jam, since a step's products need their whole size in it, which can give a false lack of growth. Growth can be very sensitive to those sizes: making one residue 7% smaller cut one cycle's a hundredfold, and giving fragments that differ only in H their own sizes, in place of one, moved some onsets by over 200 K, in several functionals alike. Growth counts as the film's where it's near its composition, the precursor doesn't go on depositing with its residues, and no one foreign solid stays favoured, with over one atom a nm² of its foreign elements on the face, through all the doses (in unlimited growth, the precursor's) of the last cycle, or of most of the last ones where they swing. One usually is after some dose, so a real film may be impure. Growth doesn't count as self-limited where a longer dose of the precursor, or of a co-reactant with Al or Zn, was found to raise the deposit steeply, to several layers. All four functionals put every checked deposition from a halide, a carbonyl or RuO4 too far uphill, by about half of its enthalpy's mean size, so a lack of growth, or etching, may be false even where they agree. This model missed our pass mark against published processes (70% of each outcome right, and temperatures within 50 K, better than guessing their median and 75% in order). So did an earlier version, whose cases guided its changes. It ran at its own doses, on flat faces, and is fitted to no case, but wasn't built blind to any. Growth counted, self-limited or not, at any temperature that the paper tried, unless one foreign solid stayed favoured. The figures are rev-vdW-DF2's. Its new cases are too few for a pass. Of 6 processes that grew the metal, it grew it in 3, but all of those are just old cases with one more dose. In 6 that grew an oxide or a nitride, it grew no metal, but nothing else either. For 7 precursors, its temperatures of decomposition were a mean 219 K from the published ones (42% of the absolute temperature; +162 K with its sign), or 120 K (23%; +40 K) if their carbon can become graphite, against 85 K for guessing their median. Many of the published ones are only upper bounds, and one is disputed. On the old cases, which are no test of the changes, it grew the metal in 19 of the 24 that did (RPBE in 4, and rev-vdW-DF2 in 2 if every adsorbate crowds every other), and wrongly in 3 of the 11 that didn't. It was off by 78 K (16%; +58 K) in 18 lowest reported temperatures of growth, against 47 K for guessing, and by 267 K (50%; +255 K) in 8 of decomposition, or 126 K (24%; +37 K) with graphite, against 86 K. Temperatures outside 50 to 650 °C count as those ends, and without graphite 9 of the 15 precursors didn't decompose below 650 °C. Most of the processes that grew the metal burn the ligands of Ru, Rh or Ir, and none confirms the model's growth from a chloride, or of a silicide or an aluminide. The model also missed our pass mark on published processes for Co, Cu, Ni, Pt, W and four nitrides, with no silicide or aluminide among them. They were listed beforehand, but the model was then changed after runs on closely related cycles, and a few weren't calculated. In rev-vdW-DF2 it grew the metal in 13 of 15 that did (7 if every adsorbate crowds every other, and 4 in RPBE), though two of those were only a Cu precursor's own decomposition. The count stayed at 13 until more of nitrogen's steps were added, which made it 14, but that came after these results had been seen, so the gain is no test. It grew the metal in just 2 of 12 more that had been set aside as poorer tests. It grew a conducting nitride in 2 of 10 that did, and only from 450 °C. Of 28 that gave an oxide, another nitride or nothing, it wrongly grew the conductor in 11 (4 with that crowding), and nothing in 14. With O₂ or O₃ as the only co-reactant, all 12 processes of Co, Cu, Ni and W really gave oxides, but it gave the metal in 7. It was off by a mean 122 K (23% of the absolute temperature; +89 K with its sign) in 11 lowest reported temperatures of growth, most of all on the nitrides, against 79 K for guessing their median. In 11 temperatures of decomposition, many only bounds and none on Cu or Ni, it was off by 264 K (51%; +264 K), or 135 K (26%; +84 K) with graphite, against 66 K. Those figures count as 650 °C the 2 that didn't grow below that, and the 7 that didn't decompose (1 with graphite)."], "members": [{"member": "NiAl(100)", "note": "With shared crowding, 823 K. Any metal from the precursor by itself grows at this compound face's rates, though it would soon cover the face, so such growth may be false. The precursor's carbon has no sink in the model's main runs, so any that stays shuts the face, and limits the growth by assumption. A lack of deposition by the precursor alone, or a window's upper end, is therefore no sign that it's stable. In the other limit, if its carbon can also become graphite with no barrier, which may be too easy, the precursor alone first goes on depositing at 575 °C in rev-vdW-DF2. Only bare C atoms and chains become graphite, so any other fragments can jam the face, and delay that by over 100 K.", "rev-vdW-DF2": 848.0, "r²SCAN+rVV10": 923.0, "optB88-vdW": 848.0, "RPBE": 873.0}, {"member": "NiAl(110)", "note": "No temperature can be given in RPBE. With shared crowding, 448 K. Any metal from the precursor by itself grows at this compound face's rates, though it would soon cover the face, so such growth may be false. The precursor's carbon has no sink in the model's main runs, so any that stays shuts the face, and limits the growth by assumption. A lack of deposition by the precursor alone, or a window's upper end, is therefore no sign that it's stable. In the other limit, if its carbon can also become graphite with no barrier, which may be too easy, the precursor alone first goes on depositing at 150 °C in rev-vdW-DF2. Only bare C atoms and chains become graphite, so any other fragments can jam the face, and delay that by over 100 K.", "rev-vdW-DF2": 423.0, "r²SCAN+rVV10": 423.0, "optB88-vdW": 448.0}, {"member": "Ni₂Al₃(10-11)", "note": "Any metal from the precursor by itself grows at this compound face's rates, though it would soon cover the face, so such growth may be false. As the precursor lands, a ligand already lets go of much of its hold on the metal, so its binding includes that, and its first barriers aren't those of the whole molecule. Whether a search finds such a form is partly chance, and can make similar precursors' binding differ by over 2 eV. The precursor's carbon has no sink in the model's main runs, so any that stays shuts the face, and limits the growth by assumption. A lack of deposition by the precursor alone, or a window's upper end, is therefore no sign that it's stable. In the other limit, if its carbon can also become graphite with no barrier, which may be too easy, the precursor alone first goes on depositing at 375 °C in rev-vdW-DF2. Only bare C atoms and chains become graphite, so any other fragments can jam the face, and delay that by over 100 K. Near or below the simulated amounts of C*, DFT's layers rebuild the face or react, so their saturation is unsure, and a real face may go on reacting.", "rev-vdW-DF2": 648.0, "r²SCAN+rVV10": 698.0, "optB88-vdW": 673.0, "RPBE": 673.0}], "agreement": {"margin": 25.0, "all methods but RPBE": {"on_each_member's_sign": {"agree": 3, "disagree": 0}, "on_each_pair's_order": {"agree": 3, "disagree": 0}}, "all methods": {"on_each_member's_sign": {"agree": 3, "disagree": 0}, "on_each_pair's_order": {"agree": 3, "disagree": 0}}, "r²SCAN+rVV10 against rev-vdW-DF2": {"on_each_member's_sign": {"agree": 3, "disagree": 0}, "on_each_pair's_order": {"agree": 3, "disagree": 0}, "mean_difference": 41.7, "mean_absolute_difference_as_percent_of_the_mean_size": 6.5, "mean_absolute_difference_in_changes_between_members_as_percent_of_their_mean_size": 17.6}, "optB88-vdW against rev-vdW-DF2": {"on_each_member's_sign": {"agree": 3, "disagree": 0}, "on_each_pair's_order": {"agree": 3, "disagree": 0}, "mean_difference": 16.7, "mean_absolute_difference_as_percent_of_the_mean_size": 2.6, "mean_absolute_difference_in_changes_between_members_as_percent_of_their_mean_size": 5.9}, "RPBE against rev-vdW-DF2": {"on_each_member's_sign": {"agree": 2, "disagree": 0}, "on_each_pair's_order": {"agree": 1, "disagree": 0}, "mean_difference": 25.0, "mean_absolute_difference_as_percent_of_the_mean_size": 3.3, "mean_absolute_difference_in_changes_between_members_as_percent_of_their_mean_size": 0.0}}}, {"quantity": "the width of the film's window of self-limited growth up to 400 °C, in K (25 for each temperature in it)", "methods_and_checks": ["Our own mean-field simulations of thermal ALD on one face of the film, every 25 °C from 50 to 650 °C, with rate constants from plane-wave DFT: rev-vdW-DF2's structures and vibrations, and each functional's single points. Doses are 10 Pa of the precursor for 2 s and 100 Pa of each co-reactant for 10 s. optB88-vdW is close kin to rev-vdW-DF2, and RPBE has no dispersion, which can give a molecule a false barrier to landing. The model has only the film's own surface and buries free carbon only where a quantity says so, so it can miss the decomposition that ends a real window. It assumes that by-products never return, so that an uphill cycle can run, that a dose of Si or B limits itself, and that just one layer of a compound film can react in a cycle, and mixes freely. It also assumes that H and a co-reactant's own species don't crowd the precursor's, though in DFT's layers they do. Many windows rest on that, so a note gives rev-vdW-DF2's value with shared crowding where it differs. Each cycle has its own list of steps, whose choice can change a carbon-bearing precursor's growth hundreds of times, and decide whether there is any. A full layer can jam, since a step's products need their whole size in it, which can give a false lack of growth. Growth can be very sensitive to those sizes: making one residue 7% smaller cut one cycle's a hundredfold, and giving fragments that differ only in H their own sizes, in place of one, moved some onsets by over 200 K, in several functionals alike. Growth counts as the film's where it's near its composition, the precursor doesn't go on depositing with its residues, and no one foreign solid stays favoured, with over one atom a nm² of its foreign elements on the face, through all the doses (in unlimited growth, the precursor's) of the last cycle, or of most of the last ones where they swing. One usually is after some dose, so a real film may be impure. Growth doesn't count as self-limited where a longer dose of the precursor, or of a co-reactant with Al or Zn, was found to raise the deposit steeply, to several layers. All four functionals put every checked deposition from a halide, a carbonyl or RuO4 too far uphill, by about half of its enthalpy's mean size, so a lack of growth, or etching, may be false even where they agree. This model missed our pass mark against published processes (70% of each outcome right, and temperatures within 50 K, better than guessing their median and 75% in order). So did an earlier version, whose cases guided its changes. It ran at its own doses, on flat faces, and is fitted to no case, but wasn't built blind to any. Growth counted, self-limited or not, at any temperature that the paper tried, unless one foreign solid stayed favoured. The figures are rev-vdW-DF2's. Its new cases are too few for a pass. Of 6 processes that grew the metal, it grew it in 3, but all of those are just old cases with one more dose. In 6 that grew an oxide or a nitride, it grew no metal, but nothing else either. For 7 precursors, its temperatures of decomposition were a mean 219 K from the published ones (42% of the absolute temperature; +162 K with its sign), or 120 K (23%; +40 K) if their carbon can become graphite, against 85 K for guessing their median. Many of the published ones are only upper bounds, and one is disputed. On the old cases, which are no test of the changes, it grew the metal in 19 of the 24 that did (RPBE in 4, and rev-vdW-DF2 in 2 if every adsorbate crowds every other), and wrongly in 3 of the 11 that didn't. It was off by 78 K (16%; +58 K) in 18 lowest reported temperatures of growth, against 47 K for guessing, and by 267 K (50%; +255 K) in 8 of decomposition, or 126 K (24%; +37 K) with graphite, against 86 K. Temperatures outside 50 to 650 °C count as those ends, and without graphite 9 of the 15 precursors didn't decompose below 650 °C. Most of the processes that grew the metal burn the ligands of Ru, Rh or Ir, and none confirms the model's growth from a chloride, or of a silicide or an aluminide. The model also missed our pass mark on published processes for Co, Cu, Ni, Pt, W and four nitrides, with no silicide or aluminide among them. They were listed beforehand, but the model was then changed after runs on closely related cycles, and a few weren't calculated. In rev-vdW-DF2 it grew the metal in 13 of 15 that did (7 if every adsorbate crowds every other, and 4 in RPBE), though two of those were only a Cu precursor's own decomposition. The count stayed at 13 until more of nitrogen's steps were added, which made it 14, but that came after these results had been seen, so the gain is no test. It grew the metal in just 2 of 12 more that had been set aside as poorer tests. It grew a conducting nitride in 2 of 10 that did, and only from 450 °C. Of 28 that gave an oxide, another nitride or nothing, it wrongly grew the conductor in 11 (4 with that crowding), and nothing in 14. With O₂ or O₃ as the only co-reactant, all 12 processes of Co, Cu, Ni and W really gave oxides, but it gave the metal in 7. It was off by a mean 122 K (23% of the absolute temperature; +89 K with its sign) in 11 lowest reported temperatures of growth, most of all on the nitrides, against 79 K for guessing their median. In 11 temperatures of decomposition, many only bounds and none on Cu or Ni, it was off by 264 K (51%; +264 K), or 135 K (26%; +84 K) with graphite, against 66 K. Those figures count as 650 °C the 2 that didn't grow below that, and the 7 that didn't decompose (1 with graphite)."], "members": [{"member": "NiAl(100)", "note": "Any metal from the precursor by itself grows at this compound face's rates, though it would soon cover the face, so such growth may be false. The precursor's carbon has no sink in the model's main runs, so any that stays shuts the face, and limits the growth by assumption. A lack of deposition by the precursor alone, or a window's upper end, is therefore no sign that it's stable. In the other limit, if its carbon can also become graphite with no barrier, which may be too easy, the precursor alone first goes on depositing at 575 °C in rev-vdW-DF2. Only bare C atoms and chains become graphite, so any other fragments can jam the face, and delay that by over 100 K.", "rev-vdW-DF2": 0.0, "r²SCAN+rVV10": 0.0, "optB88-vdW": 0.0, "RPBE": 0.0}, {"member": "NiAl(110)", "note": "Any metal from the precursor by itself grows at this compound face's rates, though it would soon cover the face, so such growth may be false. The precursor's carbon has no sink in the model's main runs, so any that stays shuts the face, and limits the growth by assumption. A lack of deposition by the precursor alone, or a window's upper end, is therefore no sign that it's stable. In the other limit, if its carbon can also become graphite with no barrier, which may be too easy, the precursor alone first goes on depositing at 150 °C in rev-vdW-DF2. Only bare C atoms and chains become graphite, so any other fragments can jam the face, and delay that by over 100 K.", "rev-vdW-DF2": 0.0, "r²SCAN+rVV10": 0.0, "optB88-vdW": 0.0, "RPBE": 0.0}, {"member": "Ni₂Al₃(10-11)", "note": "Any metal from the precursor by itself grows at this compound face's rates, though it would soon cover the face, so such growth may be false. As the precursor lands, a ligand already lets go of much of its hold on the metal, so its binding includes that, and its first barriers aren't those of the whole molecule. Whether a search finds such a form is partly chance, and can make similar precursors' binding differ by over 2 eV. The precursor's carbon has no sink in the model's main runs, so any that stays shuts the face, and limits the growth by assumption. A lack of deposition by the precursor alone, or a window's upper end, is therefore no sign that it's stable. In the other limit, if its carbon can also become graphite with no barrier, which may be too easy, the precursor alone first goes on depositing at 375 °C in rev-vdW-DF2. Only bare C atoms and chains become graphite, so any other fragments can jam the face, and delay that by over 100 K. Near or below the simulated amounts of C*, DFT's layers rebuild the face or react, so their saturation is unsure, and a real face may go on reacting.", "rev-vdW-DF2": 0.0, "r²SCAN+rVV10": 0.0, "optB88-vdW": 0.0, "RPBE": 0.0}], "agreement": {"margin": 25.0, "all methods but RPBE": {"on_each_member's_sign": {"agree": 0, "disagree": 0, "too_close_to_tell": 3}, "on_each_pair's_order": {"agree": 0, "disagree": 0, "too_close_to_tell": 3}}, "all methods": {"on_each_member's_sign": {"agree": 0, "disagree": 0, "too_close_to_tell": 3}, "on_each_pair's_order": {"agree": 0, "disagree": 0, "too_close_to_tell": 3}}, "r²SCAN+rVV10 against rev-vdW-DF2": {"on_each_member's_sign": {"agree": 0, "disagree": 0, "too_close_to_tell": 3}, "on_each_pair's_order": {"agree": 0, "disagree": 0, "too_close_to_tell": 3}, "mean_difference": 0.0, "mean_absolute_difference_as_percent_of_the_mean_size": null, "mean_absolute_difference_in_changes_between_members_as_percent_of_their_mean_size": null}, "optB88-vdW against rev-vdW-DF2": {"on_each_member's_sign": {"agree": 0, "disagree": 0, "too_close_to_tell": 3}, "on_each_pair's_order": {"agree": 0, "disagree": 0, "too_close_to_tell": 3}, "mean_difference": 0.0, "mean_absolute_difference_as_percent_of_the_mean_size": null, "mean_absolute_difference_in_changes_between_members_as_percent_of_their_mean_size": null}, "RPBE against rev-vdW-DF2": {"on_each_member's_sign": {"agree": 0, "disagree": 0, "too_close_to_tell": 3}, "on_each_pair's_order": {"agree": 0, "disagree": 0, "too_close_to_tell": 3}, "mean_difference": 0.0, "mean_absolute_difference_as_percent_of_the_mean_size": null, "mean_absolute_difference_in_changes_between_members_as_percent_of_their_mean_size": null}}}]}